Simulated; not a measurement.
{"material": "R-3m RbNdSe₂(10-11) on P-4m2 InGaP₂(100) [zincblende (110)]", "family": "junctions of semiconductors and insulators", "design": {"substrate": "InGaP2", "film": "RbNdSe2", "fit": 1}, "method": "One abrupt interface between two stoichiometric slabs in vacuum, at 0 K, with the film strained to the substrate. Indices are on the axes of each space group's standard setting. Each crystal was relaxed beforehand in r²SCAN+rVV10 in VASP. The learned potential PET-MAD ranked its faces and endings, and with D3 chose the arrangement, and but for magnetic metals and some other magnets set the film's thinning and inner displacements and each slab's far face, which DFT holds as they are. r²SCAN+rVV10 in our DFT code (PAW, 480 eV, dipole correction) relaxed up to 6 Å on each side of the interface, and the same atoms of each slab alone, for up to three pairs of endings. The values are those of the pair with the highest work of separation less the cost of its two cuts, which is the potential's less what the bare slabs gain in DFT. Band edges are those of the unstrained bulk crystals in HSE06, plus any spin–orbit shift from r²SCAN in VASP, lined up by the atoms' potentials in each slab's middle, and followed to the interface along any field there.", "check_against_measurements": {"summary": "The valence offsets were compared with published measurements on 103 pairs, whatever face was measured, and the conduction offsets on 40, many of them derived from measured gaps. They were 0.91 and 0.93 eV off (root mean square). Half of the valence offsets were within 0.38 eV, but 19 missed by over 1 eV, and the worst by 3.9 eV. Sorted afterwards, those with a face that is said to be made neutral by a partly filled plane, or with a warning of a field, did no better than predicting no change, and those with a gap of over 6 eV were about 1.2 eV off. The work and the dipole are unchecked. About a fifth of the library was added after this comparison: most of its magnets, ordered alloys and semimetals, every crystal of over 24 atoms, and those with Pr, Nd or a noble gas.", "properties": {"valence offset": {"bar": "missed, with a mean error in a change of 0.92 eV, against a bar of 0.35 and 1.76 for predicting no change", "least_change_taken_as_resolved": "0.95 eV"}, "conduction offset": {"bar": "missed, with a mean error in a change of 0.70 eV, against a bar of 0.35 and 1.42 for predicting no change", "least_change_taken_as_resolved": "0.95 eV"}}}, "warnings": ["Under this face, InGaP₂'s ordered cell has planes with unlike shares of In and Ga, where a random alloy's are alike. So its bare levels and the values belong to this ordering and ending, and needn't be the alloy's.", "The 4f electrons of Nd are held in the core, as for a trivalent atom, by pslibrary's PAW files with an added f projector that was set by agreement with VASP.", "InGaP₂ is a small ordered cell, which stands for a crystal whose mixed atoms are usually disordered. Its gap and band edges may differ from a random one's by a few tenths of an eV.", "In real RbNdSe₂, 4f levels can lie inside this gap, which may then be narrower, and neither code has them.", "Nothing tests how far the two crystals would react in time, or whether this interface could be grown. Other faces, endings or oxygen contents can give very different values."], "caution": "Some of these results are doubtful; see the notes after them.", "substrate": {"formula": "InGaP2", "space_group": "P-4m2", "lattice_lengths_A": [3.985, 3.985, 5.709], "face": "(100)", "cells_in_the_ending": 1, "outer_planes_before_relaxing": "InP, GaP at 2.0 Å", "on_the_relaxed_bare_face": "each element's outermost atom lies at a depth of 0.0 Å for P, 0.6 Å for In and 2.1 Å for Ga", "hse06_gap_eV": 1.78, "r2scan_rvv10_gap_without_spin_orbit_coupling_eV": 1.39, "spin_orbit_coupling_included": true, "bare_ionisation_energy_eV": 5.42, "bare_electron_affinity_eV": 3.64}, "film": {"formula": "RbNdSe2", "space_group": "R-3m", "lattice_lengths_A": [4.344, 4.344, 23.773], "face": "(10-11)", "cells_in_the_ending": 2, "outer_planes_before_relaxing": "Rb, Se₂ at 0.9 Å, Nd₂ at 1.9 Å, Se₂ at 2.8 Å", "on_the_relaxed_bare_face": "each element's outermost atom lies at a depth of 0.0 Å for Rb, 0.9 Å for Se and 2.1 Å for Nd", "note": "The lattice lengths are the unstrained crystal's, and the bare levels the strained film's.", "hse06_gap_eV": 2.51, "r2scan_rvv10_gap_without_spin_orbit_coupling_eV": 2.18, "spin_orbit_coupling_included": true, "bare_ionisation_energy_eV": 4.6, "bare_electron_affinity_eV": 2.09}, "fit": "4 cells of RbNdSe₂(10-11) on 6 of InGaP₂(100), with [01-1-1] along [010], in 136.5 Å² and 224 atoms; the film is strained by +2.3% and −4.3% in the plane and +0.4% along its normal", "values": {"valence_offset_eV": -0.72, "conduction_offset_eV": 0.01, "work_of_separation_J_per_m2": 0.42, "shortest_distance_across_A": 2.65, "interface_dipole_eV": -1.54, "alignment": "between types I and II, as the two conduction edges are nearly level"}, "standard_errors": {"work_of_separation_J_per_m2": 0.01, "valence_offset_eV": 0.1, "conduction_offset_eV": 0.1, "interface_dipole_eV": 0.07, "shortest_distance_across_A": 0.13}, "definitions": {"valence_offset_eV": "The film's valence edge less the substrate's.", "conduction_offset_eV": "The film's conduction edge less the substrate's.", "work_of_separation_J_per_m2": "The energy to part the interface into two relaxed slabs, with the film still strained.", "shortest_distance_across_A": "The shortest distance between an atom of the substrate and one of the film.", "interface_dipole_eV": "How far joining raises the film's levels against the substrate's, from where a common vacuum level puts them.", "standard_errors": "Rough allowances for tied endings, a field in a slab, charge in r²SCAN's bands or a semimetal's gap on the k-mesh. They aren't statistical, and leave out the method's own error."}, "search": ["the learned potential PET-MAD, with D3's dispersion, relaxed 32 placings of 2 pairs of endings, and has a work of separation of 0.45 J/m² for this one", "InGaP₂ ends, before relaxing and in one cell of its face, in InP, GaP at 2.0 Å", "RbNdSe₂(10-11) is made neutral by a partly filled outer plane, and ends, before relaxing and in 2 cells of its face, in Rb, Se₂ at 0.9 Å, Nd₂ at 1.9 Å, Se₂ at 2.8 Å", "InGaP₂'s indices are on its ordered cell's axes, and its (100) is the (110) face of its parent zincblende", "the potential has no spin, and was given La in place of Nd"], "other_endings": ["in the same DFT with InGaP₂ ending in GaP, InP at 2.0 Å, which ranks 0.02 J/m² behind: valence offset −0.53 eV, conduction offset +0.20 eV, dipole −1.69 eV and work of separation 0.40 J/m², with a bare ionisation energy of 5.76 eV for InGaP₂ and Se–Ga nearest across (its joined cell's furthest atom, of Se, moved 1.44 Å; less sure, for a rearranged joined cell and the start of a reaction or of mixing)", "another pair of endings ties with the first, in this ranking or in the potential's alone, so its values could have come first"], "bonding": "shortest distance across 2.65 Å (Se–In, the film's atom first); contacts within 1.17 times their covalent radii and 0.7 Å of both atoms' shortest: Se–In 2.2 per nm² at 2.65–2.85 Å, Rb–P 4.4 per nm² at 3.16–3.76 Å, Nd–P 1.5 per nm² at 3.21–3.37 Å, Rb–In 1.5 per nm² at 3.33–3.83 Å", "structure": {"cell_A": [[-7.969, 0.0, 0.0], [-3.985, -17.128, 0.0], [0.0, 0.0, 56.0]], "symbols": "Ga P In P Ga P In P Ga P In P Ga P In P Ga P In P Ga P In P Ga P In P Ga P In P Ga P In P Ga P In P Ga P In P Ga P In P Ga P In P Ga P In P Ga P In P Ga P In P Ga P In P Ga P In P Ga P In P Ga P In P Ga P In P Ga P In P Ga P In P Ga P In P Ga P In P Ga P In P Ga P In P Ga P In P Ga P In P Ga P In P Ga P In P Ga P In P Ga P In P Ga P In P Ga P In P Ga P In P Rb Se Se Nd Nd Se Se Rb Rb Se Se Nd Nd Se Se Rb Rb Se Se Nd Nd Se Se Rb Rb Se Se Nd Nd Se Se Rb Rb Se Se Nd Nd Se Se Rb Rb Se Se Nd Nd Se Se Rb Rb Se Se Nd Nd Se Se Rb Rb Se Se Nd Nd Se Se Rb Rb Se Se Nd Nd Se Se Rb Rb Se Se Nd Nd Se Se Rb", "substrate_atoms": 144, "positions_from_the_learned_potential_A": [[-5.98, -8.92, 7.29], [-7.97, -9.97, 6.6], [-7.97, -11.4, 8.74], [-5.98, -7.24, 8.91], [-5.97, -8.58, 10.88], [-7.97, -9.9, 10.82], [-7.97, -11.42, 12.84], [-5.98, -7.26, 12.84], [-5.98, -8.56, 14.84], [-7.97, -9.87, 14.84], [-7.97, -11.42, 16.83], [-5.98, -7.26, 16.83], [-5.98, -8.56, 18.82], [-7.97, -9.87, 18.82], [-7.97, -11.42, 20.81], [-5.98, -7.26, 20.81], [-5.98, -8.56, 22.81], [-7.97, -9.87, 22.81], [-7.98, -11.41, 24.8], [-5.99, -7.24, 24.77], [-5.91, -8.65, 26.68], [-7.91, -9.9, 26.81], [-7.92, -11.49, 28.77], [-5.78, -7.73, 28.81], [-5.98, -3.21, 7.29], [-7.97, -4.26, 6.6], [-7.97, -5.69, 8.74], [-5.98, -1.53, 8.91], [-5.97, -2.87, 10.88], [-7.97, -4.19, 10.82], [-7.97, -5.71, 12.84], [-5.98, -1.55, 12.84], [-5.98, -2.85, 14.84], [-7.97, -4.16, 14.84], [-7.97, -5.71, 16.83], [-5.98, -1.55, 16.83], [-5.98, -2.85, 18.82], [-7.97, -4.16, 18.82], [-7.97, -5.71, 20.81], [-5.98, -1.55, 20.81], [-5.98, -2.85, 22.81], [-7.97, -4.16, 22.81], [-7.99, -5.66, 24.87], [-5.98, -1.58, 24.77], [-6.07, -2.85, 26.79], [-8.01, -4.26, 27.05], [-7.77, -6.25, 28.81], [-6.17, -1.54, 28.7], [-9.97, -8.92, 7.29], [-3.99, -9.97, 6.6], [-3.98, -11.4, 8.74], [-1.99, -7.24, 8.91], [-9.96, -8.58, 10.88], [-3.98, -9.9, 10.82], [-3.98, -11.42, 12.84], [-1.99, -7.26, 12.84], [-1.99, -8.56, 14.84], [-3.98, -9.87, 14.84], [-3.98, -11.42, 16.83], [-1.99, -7.26, 16.83], [-1.99, -8.56, 18.82], [-3.98, -9.87, 18.82], [-3.98, -11.42, 20.81], [-1.99, -7.26, 20.81], [-1.99, -8.56, 22.81], [-3.98, -9.87, 22.81], [-3.97, -11.46, 24.72], [-1.97, -7.26, 24.81], [-9.86, -8.54, 26.83], [-3.89, -9.86, 26.67], [-3.94, -11.7, 28.31], [-1.93, -7.56, 29.0], [-2.0, -3.21, 7.29], [-3.99, -4.26, 6.6], [-3.98, -5.69, 8.74], [-1.99, -1.53, 8.91], [-1.99, -2.87, 10.88], [-3.98, -4.19, 10.82], [-3.98, -5.71, 12.84], [-1.99, -1.55, 12.84], [-1.99, -2.85, 14.84], [-3.98, -4.16, 14.84], [-3.98, -5.71, 16.83], [-1.99, -1.55, 16.83], [-1.99, -2.85, 18.82], [-3.98, -4.16, 18.82], [-3.98, -5.71, 20.81], [-1.99, -1.55, 20.81], [-1.99, -2.85, 22.81], [-3.98, -4.16, 22.81], [-3.98, -5.72, 24.78], [-1.99, -1.62, 24.87], [-2.09, -2.91, 26.94], [-4.07, -4.21, 26.86], [-3.88, -6.2, 28.37], [-2.3, -1.51, 28.92], [-5.98, -14.63, 7.29], [-7.97, -15.68, 6.6], [-7.97, -17.11, 8.74], [-5.98, -12.95, 8.91], [-5.97, -14.29, 10.88], [-7.97, -15.61, 10.82], [-3.98, 0.0, 12.84], [-5.98, -12.97, 12.84], [-5.98, -14.27, 14.84], [-7.97, -15.58, 14.84], [-3.98, 0.0, 16.83], [-5.98, -12.97, 16.83], [-5.98, -14.27, 18.82], [-7.97, -15.58, 18.82], [-3.98, 0.0, 20.81], [-5.98, -12.97, 20.81], [-5.98, -14.27, 22.81], [-7.97, -15.58, 22.81], [-3.97, -0.02, 24.8], [-5.99, -12.96, 24.79], [-6.01, -14.21, 26.82], [-7.99, -15.51, 26.74], [-8.23, -17.04, 28.68], [-5.92, -13.05, 28.92], [-9.97, -14.63, 7.29], [-3.99, -15.68, 6.6], [-3.98, -17.11, 8.74], [-9.96, -12.95, 8.91], [-9.96, -14.29, 10.88], [-3.98, -15.61, 10.82], [0.0, 0.0, 12.84], [-9.96, -12.97, 12.84], [-9.96, -14.27, 14.84], [-3.98, -15.58, 14.84], [0.0, 0.0, 16.83], [-9.96, -12.97, 16.83], [-9.96, -14.27, 18.82], [-3.98, -15.58, 18.82], [0.0, 0.0, 20.81], [-9.96, -12.97, 20.81], [-9.96, -14.27, 22.81], [-3.98, -15.58, 22.81], [-7.97, -0.01, 24.76], [-9.96, -12.97, 24.74], [-9.93, -14.17, 26.78], [-4.01, -15.47, 26.73], [-0.28, -0.41, 28.06], [-9.91, -13.01, 28.82], [-7.15, -10.25, 49.4], [-8.87, -7.57, 48.43], [-9.97, -11.75, 48.52], [-3.86, -13.64, 47.34], [-2.92, -9.3, 47.27], [-5.26, -11.0, 46.46], [-6.2, -15.27, 46.42], [-7.06, -8.13, 45.59], [-8.08, -12.48, 45.67], [-10.91, -13.87, 44.58], [-9.9, -9.61, 44.56], [-4.23, -11.32, 43.6], [-5.22, -15.6, 43.6], [-5.44, -8.68, 42.6], [-6.44, -12.97, 42.6], [-9.23, -14.45, 41.74], [-8.24, -10.17, 41.74], [-3.06, -11.66, 40.87], [-4.05, -15.94, 40.87], [-4.27, -9.02, 39.87], [-5.27, -13.3, 39.87], [-7.48, -14.95, 38.87], [-6.48, -10.67, 38.87], [-9.28, -12.16, 38.01], [-8.28, -7.87, 38.01], [-3.11, -9.36, 37.14], [-4.1, -13.64, 37.14], [-6.31, -15.3, 36.09], [-5.34, -11.06, 35.98], [-7.54, -12.76, 34.96], [-6.58, -8.53, 34.97], [-9.5, -9.9, 34.01], [-10.34, -14.12, 34.09], [-5.16, -15.59, 33.34], [-4.37, -11.34, 33.07], [-6.52, -13.1, 32.09], [-5.62, -8.67, 32.07], [-7.8, -10.54, 31.25], [-8.15, -15.34, 30.84], [-11.43, -15.36, 30.47], [-5.16, -1.68, 49.4], [-10.86, -16.13, 48.43], [-7.97, -3.18, 48.52], [-1.87, -5.07, 47.34], [-0.93, -0.73, 47.27], [-3.27, -2.44, 46.46], [-4.21, -6.71, 46.42], [-9.05, -16.69, 45.59], [-6.09, -3.92, 45.67], [-8.92, -5.3, 44.58], [-7.91, -1.04, 44.56], [-2.23, -2.75, 43.6], [-3.23, -7.04, 43.6], [-3.45, -0.12, 42.6], [-4.44, -4.4, 42.6], [-7.24, -5.89, 41.74], [-6.24, -1.61, 41.74], [-1.06, -3.09, 40.87], [-2.06, -7.38, 40.87], [-2.28, -0.46, 39.87], [-3.28, -4.74, 39.87], [-5.49, -6.39, 38.87], [-4.49, -2.1, 38.87], [-7.29, -3.59, 38.01], [-10.28, -16.44, 38.01], [-1.11, -0.8, 37.14], [-2.11, -5.08, 37.14], [-4.35, -6.84, 36.08], [-3.33, -2.51, 36.16], [-5.6, -4.24, 35.25], [-8.48, -17.02, 35.13], [-7.37, -1.29, 34.39], [-8.47, -5.78, 34.29], [-3.38, -7.11, 33.24], [-2.12, -2.98, 33.45], [-4.57, -4.46, 32.57], [-3.28, -0.43, 32.46], [-5.54, -1.93, 31.86], [-6.84, -5.97, 31.46], [-8.25, -3.22, 30.67]], "relaxed_positions_A": [[-5.98, -8.92, 7.29], [-7.97, -9.97, 6.6], [-7.97, -11.4, 8.74], [-5.98, -7.24, 8.91], [-5.97, -8.58, 10.88], [-7.97, -9.9, 10.82], [-7.97, -11.42, 12.84], [-5.98, -7.26, 12.84], [-5.98, -8.56, 14.84], [-7.97, -9.87, 14.84], [-7.97, -11.42, 16.83], [-5.98, -7.26, 16.83], [-5.98, -8.56, 18.82], [-7.97, -9.87, 18.82], [-7.97, -11.42, 20.81], [-5.98, -7.26, 20.81], [-5.98, -8.56, 22.81], [-7.97, -9.87, 22.81], [-7.97, -11.41, 24.8], [-5.99, -7.25, 24.79], [-5.9, -8.66, 26.7], [-7.91, -9.91, 26.82], [-7.91, -11.5, 28.8], [-5.76, -7.75, 28.84], [-5.98, -3.21, 7.29], [-7.97, -4.26, 6.6], [-7.97, -5.69, 8.74], [-5.98, -1.53, 8.91], [-5.97, -2.87, 10.88], [-7.97, -4.19, 10.82], [-7.97, -5.71, 12.84], [-5.98, -1.55, 12.84], [-5.98, -2.85, 14.84], [-7.97, -4.16, 14.84], [-7.97, -5.71, 16.83], [-5.98, -1.55, 16.83], [-5.98, -2.85, 18.82], [-7.97, -4.16, 18.82], [-7.97, -5.71, 20.81], [-5.98, -1.55, 20.81], [-5.98, -2.85, 22.81], [-7.97, -4.16, 22.81], [-7.98, -5.66, 24.88], [-5.97, -1.58, 24.78], [-6.06, -2.85, 26.81], [-8.0, -4.26, 27.05], [-7.75, -6.26, 28.8], [-6.13, -1.55, 28.74], [-9.97, -8.92, 7.29], [-3.99, -9.97, 6.6], [-3.98, -11.4, 8.74], [-1.99, -7.24, 8.91], [-9.96, -8.58, 10.88], [-3.98, -9.9, 10.82], [-3.98, -11.42, 12.84], [-1.99, -7.26, 12.84], [-1.99, -8.56, 14.84], [-3.98, -9.87, 14.84], [-3.98, -11.42, 16.83], [-1.99, -7.26, 16.83], [-1.99, -8.56, 18.82], [-3.98, -9.87, 18.82], [-3.98, -11.42, 20.81], [-1.99, -7.26, 20.81], [-1.99, -8.56, 22.81], [-3.98, -9.87, 22.81], [-3.97, -11.46, 24.74], [-1.97, -7.26, 24.81], [-9.86, -8.54, 26.84], [-3.87, -9.87, 26.69], [-3.93, -11.67, 28.38], [-1.92, -7.55, 29.01], [-2.0, -3.21, 7.29], [-3.99, -4.26, 6.6], [-3.98, -5.69, 8.74], [-1.99, -1.53, 8.91], [-1.99, -2.87, 10.88], [-3.98, -4.19, 10.82], [-3.98, -5.71, 12.84], [-1.99, -1.55, 12.84], [-1.99, -2.85, 14.84], [-3.98, -4.16, 14.84], [-3.98, -5.71, 16.83], [-1.99, -1.55, 16.83], [-1.99, -2.85, 18.82], [-3.98, -4.16, 18.82], [-3.98, -5.71, 20.81], [-1.99, -1.55, 20.81], [-1.99, -2.85, 22.81], [-3.98, -4.16, 22.81], [-3.98, -5.72, 24.8], [-1.98, -1.61, 24.86], [-2.08, -2.91, 26.93], [-4.06, -4.21, 26.87], [-3.88, -6.18, 28.4], [-2.29, -1.53, 28.91], [-5.98, -14.63, 7.29], [-7.97, -15.68, 6.6], [-7.97, -17.11, 8.74], [-5.98, -12.95, 8.91], [-5.97, -14.29, 10.88], [-7.97, -15.61, 10.82], [-3.98, 0.0, 12.84], [-5.98, -12.97, 12.84], [-5.98, -14.27, 14.84], [-7.97, -15.58, 14.84], [-3.98, 0.0, 16.83], [-5.98, -12.97, 16.83], [-5.98, -14.27, 18.82], [-7.97, -15.58, 18.82], [-3.98, 0.0, 20.81], [-5.98, -12.97, 20.81], [-5.98, -14.27, 22.81], [-7.97, -15.58, 22.81], [-3.97, -0.01, 24.82], [-5.99, -12.96, 24.8], [-6.0, -14.2, 26.85], [-7.99, -15.5, 26.77], [-8.2, -17.03, 28.73], [-5.9, -13.06, 28.95], [-9.97, -14.63, 7.29], [-3.99, -15.68, 6.6], [-3.98, -17.11, 8.74], [-9.96, -12.95, 8.91], [-9.96, -14.29, 10.88], [-3.98, -15.61, 10.82], [0.0, 0.0, 12.84], [-9.96, -12.97, 12.84], [-9.96, -14.27, 14.84], [-3.98, -15.58, 14.84], [0.0, 0.0, 16.83], [-9.96, -12.97, 16.83], [-9.96, -14.27, 18.82], [-3.98, -15.58, 18.82], [0.0, 0.0, 20.81], [-9.96, -12.97, 20.81], [-9.96, -14.27, 22.81], [-3.98, -15.58, 22.81], [-7.96, -0.0, 24.77], [-9.95, -12.97, 24.76], [-9.93, -14.16, 26.81], [-4.0, -15.47, 26.76], [-0.25, -0.44, 28.05], [-9.91, -13.01, 28.87], [-7.23, -10.21, 49.26], [-8.95, -7.54, 48.29], [-10.05, -11.71, 48.38], [-3.94, -13.6, 47.2], [-3.0, -9.26, 47.13], [-5.34, -10.97, 46.32], [-6.28, -15.24, 46.28], [-7.14, -8.09, 45.46], [-8.16, -12.45, 45.53], [-10.99, -13.83, 44.44], [-9.98, -9.57, 44.42], [-4.31, -11.28, 43.46], [-5.3, -15.57, 43.46], [-5.52, -8.65, 42.46], [-6.52, -12.93, 42.46], [-9.31, -14.42, 41.6], [-8.32, -10.14, 41.6], [-3.14, -11.62, 40.73], [-4.13, -15.91, 40.73], [-4.35, -8.99, 39.73], [-5.35, -13.27, 39.73], [-7.56, -14.92, 38.73], [-6.57, -10.63, 38.73], [-9.36, -12.12, 37.87], [-8.36, -7.84, 37.87], [-3.19, -9.33, 37.0], [-4.18, -13.61, 37.0], [-6.36, -15.28, 36.01], [-5.39, -11.04, 35.91], [-7.56, -12.76, 34.89], [-6.6, -8.52, 34.91], [-9.53, -9.87, 33.94], [-10.36, -14.09, 33.93], [-5.2, -15.59, 33.32], [-4.39, -11.32, 33.04], [-6.51, -13.08, 32.1], [-5.63, -8.66, 32.08], [-7.77, -10.54, 31.26], [-8.13, -15.35, 30.89], [-11.42, -15.43, 30.47], [-5.24, -1.65, 49.26], [-10.94, -16.1, 48.29], [-8.05, -3.15, 48.38], [-1.95, -5.04, 47.2], [-1.01, -0.7, 47.13], [-3.35, -2.4, 46.32], [-4.29, -6.68, 46.28], [-9.13, -16.66, 45.46], [-6.17, -3.88, 45.53], [-9.0, -5.27, 44.44], [-7.99, -1.01, 44.42], [-2.31, -2.72, 43.46], [-3.31, -7.0, 43.46], [-3.53, -0.09, 42.46], [-4.52, -4.37, 42.46], [-7.32, -5.86, 41.6], [-6.32, -1.57, 41.6], [-1.14, -3.06, 40.73], [-2.14, -7.34, 40.73], [-2.36, -0.42, 39.73], [-3.36, -4.7, 39.73], [-5.57, -6.35, 38.73], [-4.57, -2.07, 38.73], [-7.37, -3.56, 37.87], [-10.36, -16.4, 37.87], [-1.19, -0.76, 37.0], [-2.19, -5.04, 37.0], [-4.41, -6.81, 36.0], [-3.38, -2.49, 36.1], [-5.63, -4.22, 35.2], [-8.54, -17.01, 35.11], [-7.4, -1.3, 34.31], [-8.5, -5.78, 34.22], [-3.41, -7.08, 33.21], [-2.16, -2.95, 33.42], [-4.58, -4.44, 32.59], [-3.35, -0.4, 32.55], [-5.55, -1.93, 31.82], [-6.8, -5.97, 31.47], [-8.27, -3.25, 30.66]], "largest_force_eV_per_A": 0.042}, "notes_on_the_results": {"warnings": ["In the slab of RbNdSe₂, the elements' potentials have shifted from the bulk's by amounts that differ by 0.39 eV, and their mean places its edges.", "RbNdSe₂'s bare levels, and so the dipole, are those of its partly filled plane, and may be far from a real surface's. So may the line-up, where the crystals hardly bond.", "The joined cell has rearranged, moving an atom of Rb in RbNdSe₂ by 3.8 Å, and another search could end elsewhere."]}, "run_times": ["structure search with the learned potential PET-MAD and D3 (224 atoms): 363 s on 16 vCPUs (Intel Xeon).", "r²SCAN+rVV10 potentials and edges of a bulk crystal in our DFT code, 2 runs (4 atoms): 5 s each on 16 vCPUs (AMD EPYC).", "HSE06 band edges of a bulk crystal in our DFT code (4 atoms): 8 s on 16 vCPUs (AMD EPYC).", "HSE06 band edges of a bulk crystal in our DFT code (4 atoms): 32 s on 16 vCPUs (AMD EPYC).", "r²SCAN+rVV10 relaxation of a slab in our DFT code, 5 runs (80 to 224 atoms): 130 to 1,181 s each on 16 vCPUs (AMD EPYC, Intel Xeon).", "r²SCAN+rVV10 single point of a slab in our DFT code, 2 runs (224 atoms): 265 to 379 s each on 60 vCPUs (Intel Xeon).", "r²SCAN+rVV10 single point of a slab in our DFT code, 3 runs (80 to 144 atoms): 149 to 198 s each on 16 vCPUs (AMD EPYC, Intel Xeon)."]}